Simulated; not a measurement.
{"material": "amorphous Si₁₈Ga₇Se₅₆.₂Te₁₈.₈", "family": "chalcogenide glasses", "design": {"Ge": 0, "As": 0, "Sb": 0, "Si": 18, "Ga": 7, "chalcogens": {"Se": 75, "Te": 25}}, "nominal_atomic_percent": {"Si": 18, "Ga": 7, "Se": 56.25, "Te": 18.75}, "method": "One small cell of this glass, which a learned potential quenched from the melt. r²SCAN-D3 in the DFT code relaxed the atoms without spin, in a cell whose volume the potential had set, and HSE06 was run on the result. A gap lies between a cell's highest filled and lowest empty levels at Γ. The gap without tail states leaves about four orbitals per hundred atoms out of each band. The formation energy is from the elements' crystals, with no correction. The quench is many orders of magnitude faster than any real melt's, and the glass has no hydrogen or pores, so a deposited film may be denser or lighter. This composition may crystallise or unmix when it is really melted. In tests r²SCAN-D3 lowered the potential's resting cells by 20 to 75 meV/atom, so the potential's structures are approximate.", "check_against_measurements": "None of these values has been checked against measurements.", "atoms_in_the_cell": {"Ga": 4, "Se": 44, "Si": 14, "Te": 15}, "shows_crystalline_order": false, "formation_energy_ev_per_atom": -0.263, "r2scan_gap_ev": 0.323, "r2scan_gap_without_tail_states_ev": 1.573, "hse06_gap_ev": 0.458, "hse06_gap_without_tail_states_ev": 2.04, "relaxation": {"converged": true, "steps": 24, "energy_change_ev": -2.216, "largest_force_left_ev_per_angstrom": 0.049}, "structure_from_the_learned_potential": {"cubic_cell_side_angstrom": 13.636, "positions_angstrom": {"Ga": [[8.457, 0.008, 7.76], [1.596, 11.343, 7.218], [6.674, 9.029, 7.288], [12.587, 9.629, 5.664]], "Se": [[3.39, 5.37, 9.935], [6.238, 7.533, 13.122], [0.986, 9.122, 6.801], [11.341, 10.913, 7.3], [3.547, 6.1, 6.501], [10.709, 3.426, 7.158], [8.277, 3.504, 0.48], [6.861, 5.324, 8.352], [10.507, 2.949, 11.199], [11.445, 1.479, 0.912], [5.343, 12.748, 3.681], [0.335, 2.063, 8.467], [3.978, 11.849, 7.148], [5.195, 8.463, 9.056], [8.91, 8.239, 6.956], [8.261, 0.077, 2.222], [5.3, 8.577, 1.409], [8.795, 0.087, 12.399], [1.942, 3.434, 2.015], [7.761, 0.987, 5.709], [0.782, 12.158, 9.383], [0.664, 13.086, 5.884], [10.533, 13.57, 8.973], [2.56, 10.39, 3.799], [7.58, 11.346, 7.982], [13.413, 3.445, 4.927], [2.461, 2.634, 7.595], [9.047, 9.831, 0.489], [12.097, 10.095, 11.993], [4.556, 4.546, 13.248], [7.417, 1.574, 9.309], [8.913, 11.015, 4.415], [10.85, 6.716, 13.212], [12.606, 10.822, 3.54], [8.788, 8.778, 10.775], [11.281, 0.476, 4.546], [6.779, 4.278, 6.246], [5.784, 5.565, 2.759], [9.789, 3.478, 3.467], [4.391, 0.844, 0.559], [1.193, 13.58, 2.441], [0.126, 5.653, 7.978], [5.428, 3.235, 3.054], [11.591, 7.496, 4.98]], "Si": [[10.098, 1.31, 2.778], [4.32, 11.216, 5.027], [9.739, 2.027, 13.13], [9.222, 10.465, 6.648], [12.983, 3.651, 7.169], [7.472, 9.361, 12.544], [11.249, 2.707, 5.048], [9.306, 1.137, 10.436], [4.797, 6.337, 8.401], [0.884, 11.938, 3.981], [4.057, 3.005, 1.227], [7.582, 12.885, 4.289], [2.306, 4.901, 7.982], [10.278, 8.818, 12.502]], "Te": [[0.812, 4.527, 13.604], [4.065, 10.538, 0.298], [0.7, 12.223, 0.341], [13.496, 6.711, 3.524], [6.629, 3.491, 12.14], [2.097, 6.957, 0.08], [11.982, 6.023, 11.042], [0.302, 8.552, 1.495], [5.567, 9.034, 4.935], [13.407, 8.491, 10.465], [0.728, 0.874, 12.417], [7.453, 6.115, 4.614], [5.922, 11.276, 12.046], [3.389, 0.99, 11.84], [2.015, 10.432, 10.676]]}}, "structure_relaxed_by_dft": {"cubic_cell_side_angstrom": 13.636, "positions_angstrom": {"Ga": [[8.092, 13.571, 7.903], [1.908, 11.233, 7.17], [6.873, 8.888, 7.272], [12.741, 9.617, 5.582]], "Se": [[3.529, 5.513, 10.223], [6.162, 7.687, 13.394], [1.087, 9.029, 6.774], [11.542, 11.03, 7.157], [3.666, 6.267, 6.805], [11.048, 3.218, 7.164], [8.222, 3.793, 0.703], [7.013, 5.479, 8.488], [9.785, 3.131, 11.11], [11.311, 1.729, 0.729], [5.633, 12.454, 3.709], [0.712, 1.932, 8.422], [4.302, 11.509, 7.128], [5.471, 8.565, 9.21], [9.161, 8.14, 7.004], [8.384, 0.194, 2.32], [5.032, 8.619, 1.578], [8.382, 0.294, 12.575], [1.579, 3.542, 1.425], [8.004, 0.901, 5.766], [1.251, 11.854, 9.444], [1.167, 13.061, 5.742], [10.16, 0.023, 9.137], [2.827, 10.205, 3.757], [7.829, 11.132, 8.025], [0.151, 3.461, 4.974], [2.778, 2.768, 7.619], [8.937, 10.285, 0.334], [11.697, 10.681, 11.59], [4.654, 4.823, 0.197], [6.743, 1.206, 9.435], [9.055, 10.911, 4.423], [11.083, 7.288, 13.065], [12.885, 10.846, 3.432], [8.436, 8.739, 10.839], [11.629, 0.537, 4.296], [6.726, 3.63, 7.029], [4.226, 4.337, 4.164], [10.056, 3.597, 3.608], [4.361, 1.029, 13.535], [1.67, 13.476, 2.236], [0.284, 5.548, 8.107], [4.279, 2.214, 3.121], [11.771, 7.579, 4.667]], "Si": [[10.241, 1.452, 2.755], [4.687, 10.819, 5.028], [9.414, 2.232, 13.178], [9.475, 10.354, 6.638], [13.287, 3.539, 7.197], [7.255, 9.528, 12.613], [11.615, 2.711, 4.997], [8.757, 1.136, 10.49], [4.954, 6.448, 8.682], [1.211, 11.899, 3.838], [3.739, 2.909, 1.014], [7.833, 12.829, 4.32], [2.503, 4.963, 8.252], [10.109, 9.209, 12.321]], "Te": [[0.638, 4.702, 12.988], [4.019, 10.888, 0.864], [1.057, 12.233, 0.055], [0.191, 6.937, 3.369], [6.62, 4.177, 12.37], [1.823, 7.187, 13.315], [12.046, 6.728, 10.792], [0.231, 8.816, 1.314], [5.806, 8.597, 4.933], [13.063, 9.295, 9.832], [0.581, 0.904, 12.226], [6.676, 4.621, 4.689], [5.372, 11.153, 12.059], [3.154, 1.261, 11.315], [1.997, 9.765, 10.79]]}}, "run_times": ["a learned potential's quench at 0.5 K/ps in LAMMPS, 4 melts to a run, 4 runs (400 atoms): 4,539 to 4,726 s each on 4 vCPUs (AMD EPYC, Intel Xeon).", "a learned potential's quench of 6 small cells in LAMMPS (80 atoms): 264 s on 4 vCPUs (AMD EPYC).", "r²SCAN-D3 relaxation, 6 runs (77 to 82 atoms): 179 to 562 s each on 16 vCPUs (AMD EPYC, Intel Xeon).", "r²SCAN-D3 single point, 6 runs (77 to 82 atoms): 9 to 19 s each on 16 vCPUs (AMD EPYC, Intel Xeon).", "HSE06 single point, 6 runs (77 to 82 atoms): 26 to 47 s each on 16 vCPUs (AMD EPYC, Intel Xeon)."]}